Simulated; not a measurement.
{"material": "I-42d MgSiAs₂(001) on Fm-3m NiO(100)", "family": "junctions of semiconductors and insulators", "design": {"substrate": "NiO", "film": "MgSiAs2", "fit": 1}, "method": "One abrupt interface between two stoichiometric slabs in vacuum, at 0 K, with the film strained to the substrate. Indices are on the axes of each space group's standard setting. Each crystal was relaxed beforehand in r²SCAN+rVV10 in VASP. The learned potential PET-MAD ranked its faces and endings, and with D3 chose the arrangement, and but for magnetic metals and some other magnets set the film's thinning and inner displacements and each slab's far face, which DFT holds as they are. r²SCAN+rVV10 in our DFT code (PAW, 480 eV, dipole correction) relaxed up to 6 Å on each side of the interface, and the same atoms of each slab alone, for up to three pairs of endings. The values are those of the pair with the highest work of separation less the cost of its two cuts, which is the potential's less what the bare slabs gain in DFT. Band edges are those of the unstrained bulk crystals in HSE06, plus any spin–orbit shift from r²SCAN in VASP, lined up by the atoms' potentials in each slab's middle, and followed to the interface along any field there.", "check_against_measurements": {"summary": "The valence offsets were compared with published measurements on 103 pairs, whatever face was measured, and the conduction offsets on 40, many of them derived from measured gaps. They were 0.91 and 0.93 eV off (root mean square). Half of the valence offsets were within 0.38 eV, but 19 missed by over 1 eV, and the worst by 3.9 eV. Sorted afterwards, those with a face that is said to be made neutral by a partly filled plane, or with a warning of a field, did no better than predicting no change, and those with a gap of over 6 eV were about 1.2 eV off. The work and the dipole are unchecked. About a fifth of the library was added after this comparison: most of its magnets, ordered alloys and semimetals, every crystal of over 24 atoms, and those with Pr, Nd or a noble gas.", "properties": {"valence offset": {"bar": "missed, with a mean error in a change of 0.92 eV, against a bar of 0.35 and 1.76 for predicting no change", "least_change_taken_as_resolved": "0.95 eV"}, "conduction offset": {"bar": "missed, with a mean error in a change of 0.70 eV, against a bar of 0.35 and 1.42 for predicting no change", "least_change_taken_as_resolved": "0.95 eV"}}}, "known_limit": "Our DFT code often warns that a k-mesh, which is shifted off Γ, lacks the crystal's symmetry. For 107 bulk crystals with that warning, the HSE06 gaps were within 0.1 eV of VASP's. Its effect on the slabs is untested.", "warnings": ["HSE06 can miss a magnet's gap by over 1 eV. It makes those of iron(III)'s and chromium(III)'s oxides too wide, and those of manganese(II)'s compounds too narrow.", "Nothing tests how far the two crystals would react in time, or whether this interface could be grown. Other faces, endings or oxygen contents can give very different values."], "caution": "Some of these results are doubtful; see the notes after them.", "substrate": {"formula": "NiO", "space_group": "Fm-3m", "lattice_lengths_A": [4.149, 4.149, 4.149], "face": "(100)", "cells_in_the_ending": 1, "outer_planes_before_relaxing": "Ni₂O₂, Ni₂O₂ at 2.1 Å", "on_the_relaxed_bare_face": "each element's outermost atom lies at a depth of 0.0 Å for O and 0.0 Å for Ni", "space_group_note": "The group is that without the spins. The cell was relaxed in a magnetic order of lower symmetry.", "hse06_gap_eV": 4.63, "r2scan_rvv10_gap_without_spin_orbit_coupling_eV": 2.4, "spin_orbit_coupling_included": false, "bare_ionisation_energy_eV": 6.06, "bare_electron_affinity_eV": 1.43}, "film": {"formula": "MgSiAs2", "space_group": "I-42d", "lattice_lengths_A": [5.901, 5.901, 10.67], "face": "(001)", "cells_in_the_ending": 1, "outer_planes_before_relaxing": "As, MgSi at 1.3 Å, As₂ at 2.7 Å (the cut goes through a plane of As₂, and leaves it partly filled, with As)", "on_the_relaxed_bare_face": "each element's outermost atom lies at a depth of 0.0 Å for As, 1.3 Å for Mg and 1.6 Å for Si", "note": "The lattice lengths are the unstrained crystal's, and the bare levels the strained film's.", "hse06_gap_eV": 1.76, "r2scan_rvv10_gap_without_spin_orbit_coupling_eV": 1.47, "spin_orbit_coupling_included": true, "bare_ionisation_energy_eV": 5.81, "bare_electron_affinity_eV": 4.06}, "fit": "1 cell of MgSiAs₂(001) on 2 of NiO(100), with [100] along [01-1], in 34.4 Å² and 108 atoms; the film is strained by −0.5% and −0.7% in the plane and +0.8% along its normal", "values": {"valence_offset_eV": 1.33, "conduction_offset_eV": -1.54, "work_of_separation_J_per_m2": 1.05, "shortest_distance_across_A": 2.01, "interface_dipole_eV": 1.08, "alignment": "straddling (type I), with the lower conduction edge in MgSiAs₂ and the higher valence edge in MgSiAs₂"}, "standard_errors": {}, "definitions": {"valence_offset_eV": "The film's valence edge less the substrate's.", "conduction_offset_eV": "The film's conduction edge less the substrate's.", "work_of_separation_J_per_m2": "The energy to part the interface into two relaxed slabs, with the film still strained.", "shortest_distance_across_A": "The shortest distance between an atom of the substrate and one of the film.", "interface_dipole_eV": "How far joining raises the film's levels against the substrate's, from where a common vacuum level puts them."}, "search": ["the learned potential PET-MAD, with D3's dispersion, relaxed 32 placings, and has a work of separation of 0.46 J/m² for this one", "NiO ends, before relaxing and in one cell of its face, in Ni₂O₂, Ni₂O₂ at 2.1 Å", "MgSiAs₂ ends, before relaxing and in one cell of its face, in As, MgSi at 1.3 Å, As₂ at 2.7 Å (the cut goes through a plane of As₂, and leaves it partly filled, with As)", "the potential has no spin, and was given Mg in place of Ni"], "other_endings": [], "bonding": "shortest distance across 2.01 Å (Mg–O, the film's atom first); contacts within 1.17 times their covalent radii and 0.7 Å of both atoms' shortest: Mg–O 2.9 per nm² at 2.01 Å, As–Ni 2.9 per nm² at 2.38 Å", "magnetism": ["bulk NiO is antiferromagnetic, with 1.6 µB on Ni, which came lowest from 3 collinear starts in VASP's r²SCAN before it was relaxed, by 170 meV for each magnetic atom; longer and non-collinear orders weren't tried, and the real crystal's may differ", "in our DFT code's spheres, which differ from VASP's, its magnetic atoms nearest the interface have 1.5 µB on Ni, against 1.6 µB on Ni at the bare face; inside the slab they have 1.6 µB on Ni", "NiO's cells are counted as magnetic ones, and its slab's moments needn't cancel", "with spins started as in the bulk, the joined cell has 0.0 µB, and its parts 0.0"], "moments_of_the_structures_atoms_bohr_magnetons": [1.56, 0.06, -1.56, -0.06, 1.58, -0.03, -1.58, 0.03, 1.56, -0.0, -1.56, 0.0, 1.57, -0.0, -1.57, 0.0, 1.57, -0.0, -1.57, 0.0, 1.57, 0.0, -1.57, -0.0, 1.56, -0.01, -1.56, 0.01, 1.55, 0.04, -1.56, -0.02, 1.51, -0.06, -1.54, 0.04, 1.56, 0.06, -1.56, -0.06, 1.58, -0.03, -1.58, 0.03, 1.56, -0.0, -1.56, 0.0, 1.57, -0.0, -1.57, 0.0, 1.57, 0.0, -1.57, 0.0, 1.56, -0.0, -1.57, -0.0, 1.57, -0.01, -1.56, -0.02, 1.56, 0.03, -1.56, 0.02, 1.51, -0.03, -1.47, 0.06, 0.0, -0.0, 0.0, 0.0, -0.0, -0.0, 0.0, -0.0, 0.0, -0.0, -0.0, 0.0, -0.0, 0.0, -0.0, -0.0, -0.0, -0.0, -0.0, -0.0, 0.0, -0.0, 0.0, -0.0, -0.0, -0.0, -0.0, -0.0, -0.0, -0.0, -0.01, -0.01, -0.01, -0.0, 0.0, -0.02], "structure": {"cell_A": [[0.0, 5.862, 0.0], [-5.873, 0.0, 0.0], [0.0, 0.0, 57.6]], "symbols": "Ni O Ni O Ni O Ni O Ni O Ni O Ni O Ni O Ni O Ni O Ni O Ni O Ni O Ni O Ni O Ni O Ni O Ni O Ni O Ni O Ni O Ni O Ni O Ni O Ni O Ni O Ni O Ni O Ni O Ni O Ni O Ni O Ni O Ni O Ni O Ni O As Mg Si As As Mg Si As As Mg Si As As Mg Si As As Mg Si As As Mg Si As As Mg Si As As Mg Si As As Mg Si As", "substrate_atoms": 72, "positions_from_the_learned_potential_A": [[-2.94, 5.84, 7.17], [-1.47, 1.44, 7.16], [-2.94, 2.91, 7.17], [-1.47, 4.37, 7.16], [-1.47, 1.44, 9.27], [-2.94, 2.91, 9.29], [-1.47, 4.37, 9.27], [-2.94, 5.84, 9.29], [-2.94, 2.91, 11.37], [-1.47, 4.37, 11.39], [-2.94, 5.84, 11.37], [-1.47, 1.44, 11.39], [-1.47, 4.37, 13.48], [-2.94, 5.84, 13.48], [-1.47, 1.44, 13.48], [-2.94, 2.91, 13.48], [-2.94, 5.84, 15.56], [-1.47, 1.45, 15.56], [-2.94, 2.91, 15.56], [-1.47, 4.38, 15.56], [-1.47, 1.45, 17.63], [-2.94, 2.92, 17.63], [-1.47, 4.38, 17.63], [-2.94, 5.85, 17.63], [-2.94, 2.92, 19.75], [-1.47, 4.38, 19.72], [-2.94, 5.85, 19.75], [-1.47, 1.45, 19.71], [-1.47, 4.38, 21.85], [-2.94, 5.85, 21.81], [-1.47, 1.46, 21.86], [-2.94, 2.91, 21.82], [-2.93, 5.85, 23.93], [-1.47, 1.44, 23.93], [-2.93, 2.91, 23.98], [-1.48, 4.4, 23.91], [-0.0, 5.84, 7.17], [-4.41, 1.44, 7.16], [-0.0, 2.91, 7.17], [-4.41, 4.37, 7.16], [-4.41, 1.44, 9.27], [-0.0, 2.91, 9.29], [-4.41, 4.37, 9.27], [-0.0, 5.84, 9.29], [-0.0, 2.91, 11.37], [-4.41, 4.37, 11.39], [-0.0, 5.84, 11.37], [-4.41, 1.44, 11.39], [-4.4, 4.37, 13.48], [-5.87, 5.84, 13.48], [-4.4, 1.44, 13.48], [-5.87, 2.91, 13.48], [-5.87, 5.84, 15.56], [-4.4, 1.45, 15.56], [-5.87, 2.91, 15.56], [-4.4, 4.38, 15.56], [-4.4, 1.45, 17.63], [-5.87, 2.92, 17.63], [-4.4, 4.38, 17.63], [-5.87, 5.85, 17.63], [-5.87, 2.92, 19.75], [-4.4, 4.38, 19.71], [-5.87, 5.85, 19.75], [-4.4, 1.45, 19.71], [-4.4, 4.37, 21.86], [-5.87, 5.85, 21.81], [-4.41, 1.46, 21.86], [-5.87, 2.91, 21.82], [-0.0, 5.84, 23.92], [-4.4, 1.44, 23.97], [-5.87, 2.91, 24.03], [-4.39, 4.39, 23.93], [-3.88, 4.47, 50.44], [-4.7, 0.58, 49.02], [-2.57, 4.11, 48.73], [-3.35, 2.26, 47.56], [-0.85, 5.31, 47.66], [-5.1, 3.75, 46.3], [-2.08, 0.83, 46.18], [-0.63, 2.1, 44.86], [-3.6, 5.4, 44.91], [-2.1, 3.76, 43.54], [-5.04, 0.83, 43.54], [-0.42, 5.23, 42.2], [-3.78, 2.29, 42.2], [-2.1, 0.83, 40.85], [-5.04, 3.76, 40.86], [-3.57, 5.02, 39.51], [-0.63, 2.5, 39.51], [-5.04, 0.83, 38.17], [-2.1, 3.76, 38.17], [-3.36, 2.29, 36.82], [-0.84, 5.23, 36.82], [-5.04, 3.76, 35.48], [-2.1, 0.83, 35.48], [-0.63, 2.09, 34.13], [-3.57, 5.43, 34.13], [-2.1, 3.76, 32.79], [-5.04, 0.83, 32.79], [-0.48, 5.28, 31.39], [-3.77, 2.29, 31.47], [-2.15, 0.92, 29.97], [-4.99, 3.8, 30.17], [-3.43, 4.88, 28.79], [-0.38, 2.47, 28.63], [-5.41, 0.18, 27.62], [-2.68, 2.99, 27.56], [-0.68, 3.84, 26.59]], "relaxed_positions_A": [[-2.94, 5.84, 7.17], [-1.47, 1.44, 7.16], [-2.94, 2.91, 7.17], [-1.47, 4.37, 7.16], [-1.47, 1.44, 9.27], [-2.94, 2.91, 9.29], [-1.47, 4.37, 9.27], [-2.94, 5.84, 9.29], [-2.94, 2.91, 11.37], [-1.47, 4.37, 11.39], [-2.94, 5.84, 11.37], [-1.47, 1.44, 11.39], [-1.47, 4.37, 13.48], [-2.94, 5.84, 13.48], [-1.47, 1.44, 13.48], [-2.94, 2.91, 13.48], [-2.94, 5.84, 15.56], [-1.47, 1.45, 15.56], [-2.94, 2.91, 15.56], [-1.47, 4.38, 15.56], [-1.47, 1.45, 17.63], [-2.94, 2.92, 17.63], [-1.47, 4.38, 17.63], [-2.94, 5.85, 17.63], [-2.95, 2.89, 19.72], [-1.48, 4.36, 19.7], [-2.95, 5.83, 19.71], [-1.48, 1.43, 19.71], [-1.49, 4.34, 21.75], [-2.98, 5.84, 21.78], [-1.49, 1.42, 21.82], [-2.98, 2.85, 21.83], [-2.95, 5.78, 23.84], [-1.52, 1.39, 23.85], [-2.94, 2.88, 23.94], [-1.54, 4.37, 23.7], [-0.0, 5.84, 7.17], [-4.41, 1.44, 7.16], [-0.0, 2.91, 7.17], [-4.41, 4.37, 7.16], [-4.41, 1.44, 9.27], [-0.0, 2.91, 9.29], [-4.41, 4.37, 9.27], [-0.0, 5.84, 9.29], [-0.0, 2.91, 11.37], [-4.41, 4.37, 11.39], [-0.0, 5.84, 11.37], [-4.41, 1.44, 11.39], [-4.4, 4.37, 13.48], [-5.87, 5.84, 13.48], [-4.4, 1.44, 13.48], [-5.87, 2.91, 13.48], [-5.87, 5.84, 15.56], [-4.4, 1.45, 15.56], [-5.87, 2.91, 15.56], [-4.4, 4.38, 15.56], [-4.4, 1.45, 17.63], [-5.87, 2.92, 17.63], [-4.4, 4.38, 17.63], [-5.87, 5.85, 17.63], [-5.88, 2.89, 19.72], [-4.42, 4.36, 19.71], [-5.88, 5.83, 19.72], [-4.42, 1.43, 19.72], [-4.43, 4.34, 21.8], [-5.87, 5.83, 21.81], [-4.43, 1.42, 21.81], [-5.88, 2.86, 21.8], [-0.06, 5.76, 23.89], [-4.44, 1.33, 24.24], [-5.93, 2.88, 23.97], [-4.4, 4.34, 23.81], [-3.79, 4.62, 49.74], [-4.61, 0.72, 48.33], [-2.49, 4.25, 48.03], [-3.26, 2.4, 46.86], [-0.76, 5.45, 46.96], [-5.02, 3.89, 45.6], [-2.0, 0.98, 45.48], [-0.55, 2.24, 44.16], [-3.51, 5.55, 44.21], [-2.01, 3.9, 42.84], [-4.95, 0.97, 42.84], [-0.34, 5.37, 41.5], [-3.69, 2.44, 41.5], [-2.01, 0.97, 40.16], [-4.95, 3.9, 40.16], [-3.48, 5.16, 38.81], [-0.55, 2.65, 38.81], [-4.95, 0.97, 37.47], [-2.01, 3.9, 37.47], [-3.27, 2.44, 36.12], [-0.75, 5.37, 36.12], [-4.95, 3.9, 34.78], [-2.01, 0.97, 34.78], [-0.55, 2.23, 33.43], [-3.48, 5.58, 33.43], [-2.01, 3.9, 32.09], [-4.95, 0.97, 32.09], [-0.37, 5.39, 30.75], [-3.66, 2.43, 30.73], [-2.08, 0.89, 29.3], [-4.95, 3.94, 29.44], [-3.51, 5.08, 27.94], [-0.34, 2.47, 28.05], [-4.49, 1.3, 26.25], [-2.55, 3.19, 26.9], [-0.52, 3.95, 26.05]], "largest_force_eV_per_A": 0.067}, "notes_on_the_results": {"warnings": ["MgSiAs₂'s bare levels, and so the dipole, are those of its partly filled plane, and may be far from a real surface's. So may the line-up, where the crystals hardly bond.", "The joined cell has rearranged, moving an atom of As in MgSiAs₂ by 1.6 Å, and another search could end elsewhere.", "The crystals have begun to react or mix, and the values include that. These atoms have lost at least half of their shortest bonds to their own crystal, and are bonded to the other: 1 As of MgSiAs₂ (from Mg to Ni)."]}, "run_times": ["structure search with the learned potential PET-MAD and D3 (108 atoms): 220 s on 16 vCPUs (AMD EPYC).", "r²SCAN+rVV10 potentials and edges of a bulk crystal in our DFT code, 2 runs (4 to 8 atoms): 7 to 14 s each on 16 vCPUs (AMD EPYC, Intel Xeon).", "HSE06 band edges of a bulk crystal in our DFT code, 2 runs (4 to 8 atoms): 9 to 16 s each on 16 vCPUs (AMD EPYC).", "r²SCAN+rVV10 relaxation of a slab in our DFT code, 4 runs (36 to 108 atoms): 73 to 3,882 s each on 16 vCPUs (Intel Xeon).", "r²SCAN+rVV10 single point of a slab in our DFT code, 3 runs (36 to 108 atoms): 25 to 433 s each on 16 vCPUs (AMD EPYC, Intel Xeon)."]}